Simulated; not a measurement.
{"formula": "SrCuF5", "space_group": "C2/c", "property": "Bader charges", "method": {"name": "r²SCAN, with Bader's analysis of the density", "program": "our DFT code", "known_error": "In our tests on over 100 crystals, our DFT code's and VASP's mean charges of an element differed by 0.01 e in the median, and by about 0.3 e at most, in perchlorates, where our DFT code's match a calculation with all the electrons."}, "notes": ["Sites are numbered by element in the order of the structure's list, and are given only where an element's atoms differ by 0.05 e or more.", "A Bader charge is not an oxidation state: in a salt it's usually smaller, and in an alloy it also counts how the atoms share the space.", "Our own script averages the atoms' charges, and gives any maximum of the density on a bond between two like atoms of a non-metal or metalloid to those atoms.", "The remaining notes are on the crystal's structure and ground state.", "r²SCAN can choose the wrong magnetic order, or give one to a crystal that really has none."], "caution": "The crystal's structure or ground state is in some doubt; see the notes after the results.", "structure": {"cell": {"a": 9.237, "b": 6.625, "c": 7.688, "beta": 114.74}, "sites": [["Sr", "4e", 0, 0.4523, 0.25], ["Cu", "4a", 0, 0, 0], ["F", "4e", 0, 0.0559, 0.25], ["F", "8f", 0.0187, 0.2809, 0.9769], ["F", "8f", 0.2184, 0.028, 0.6126]], "relaxed_in": "r²SCAN", "starting_structure": "a guess, made by putting other elements into another crystal's structure, and relaxing or resizing it with learned potentials"}, "values": {"mean_charges_e": {"Sr": 1.75, "Cu": 1.78, "F": -0.71}, "charges_of_unlike_sites_e": {"F1": -0.66, "F2": -0.73, "F3": -0.71}, "mean_basin_volumes_Å3": {"Sr": 16.8, "Cu": 7.0, "F": 16.2}}, "ground_state": {"method": "r²SCAN", "program": "our DFT code", "energy_above_hull_meV_per_atom": 12, "magnetic_order": "antiferromagnetic"}, "notes_on_the_results": {"notes": ["The remaining notes are on the crystal's structure and ground state.", "Without a U, the gap in r²SCAN of a compound with moments on an open d shell can be several times too narrow."]}, "run_times": {"this_property": ["Our DFT code, r²SCAN single point with Bader charges (14 atoms, 196 k-points, spin-polarised): 45 s on 16 vCPUs (AMD EPYC)."]}}